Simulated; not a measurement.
{"formula": "Ta3W5", "space_group": "P4/mmm", "property": "Bader charges", "method": {"name": "r²SCAN, with Bader's analysis of the density", "program": "our DFT code", "known_error": "In our tests on over 100 crystals, our DFT code's and VASP's mean charges of an element differed by 0.01 e in the median, and by about 0.3 e at most, in perchlorates, where our DFT code's match a calculation with all the electrons."}, "notes": ["Sites are numbered by element in the order of the structure's list, and are given only where an element's atoms differ by 0.05 e or more.", "A Bader charge is not an oxidation state: in a salt it's usually smaller, and in an alloy it also counts how the atoms share the space.", "Our own script averages the atoms' charges, and gives any maximum of the density on a bond between two like atoms of a non-metal or metalloid to those atoms.", "Electrons between the atoms, as in an electride, count as an atom's unless the density has a maximum there.", "The values leave out spin–orbit coupling."], "structure": {"cell": {"a": 3.205, "c": 12.91}, "sites": [["Ta", "1a", 0, 0, 0], ["Ta", "2h", 0.5, 0.5, 0.3752], ["W", "1b", 0, 0, 0.5], ["W", "2g", 0, 0, 0.2457], ["W", "2h", 0.5, 0.5, 0.1279]], "relaxed_in": "r²SCAN", "starting_structure": "a guess, made by putting other elements into another crystal's structure, and relaxing or resizing it with learned potentials"}, "values": {"mean_charges_e": {"Ta": 0.73, "W": -0.44}, "charges_of_unlike_sites_e": {"W1": -0.73, "W2": -0.36, "W3": -0.37}, "mean_basin_volumes_Å3": {"Ta": 14.6, "W": 17.8}}, "ground_state": {"method": "r²SCAN", "program": "our DFT code", "energy_above_hull_meV_per_atom": 0, "magnetic_order": "none"}, "run_times": {"this_property": ["Our DFT code, r²SCAN single point with Bader charges (8 atoms, 676 k-points): 41 s on 4 vCPUs (AMD EPYC)."]}}